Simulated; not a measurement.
{"material": "Pm-3m LiTl(100) on Pbca PdS₂(001)", "family": "metals on semiconductors and insulators", "design": {"substrate": "PdS2", "film": "LiTl", "fit": 1}, "method": "One abrupt interface between two stoichiometric slabs in vacuum, at 0 K, with the film strained to the substrate. Each crystal was relaxed beforehand in r²SCAN+rVV10 in VASP. The learned potential PET-MAD ranked its faces and endings, and with D3 chose the arrangement, and but for a ferromagnet set the film's thinning and inner displacements and each slab's far face, which DFT holds as they are. r²SCAN+rVV10 in our DFT code (PAW, 480 eV, dipole correction) relaxed up to 6 Å on each side of the interface, and the same atoms of each slab alone, for up to three pairs of endings. The values are those of the pair with the highest work of separation less what its two cuts cost in the potential. Band edges are those of the unstrained bulk crystals in HSE06, plus any spin–orbit shift from r²SCAN in VASP, lined up by the atoms' potentials in each slab's middle, and followed to the interface along any field there.", "check_against_measurements": {"summary": "The barriers were compared with published measurements on 249 pairs, whatever face was measured and with a pair's two barriers related by its measured gap, and were 0.45 eV off for electrons and 0.53 for holes (root mean square), with the largest misses on wide gaps. Their differences between two substrates under one metal beat predicting none, though for electrons only narrowly without the gaps of over 5 eV, but those between two metals on one substrate didn't: they were 0.44 eV off against 0.38, though 70% of those measured at 0.2 eV or more had the right sign. The works were compared with those of 62 pairs, mostly from liquid drops on ceramics or glass and then raised by 28% (the median by which the solid metals' calculated surface energies exceed their liquids' measured surface tensions), and were 0.76 J/m² too high on average, most of all on nitrides, SiC and diamond, and their differences were worse than predicting none (1.04 against 0.54 J/m²). The dipole is unchecked. Where two metals' barriers were calculated to differ by 0.65 eV or more, the measured difference was typically a third of that, so a ranking of metals is the calculation's, and may not hold in real contacts. The 25 electron barriers that were calculated at 0.6 eV or less, with 1.5 eV or more for holes, were 0.5 eV too low on average. About a fifth of the library was added after this comparison: most of its magnets, ordered alloys and semimetals, every crystal of over 24 atoms, and those with Pr, Nd or a noble gas. Eleven electron barriers with those metals, seven of them Cr's, were then 0.77 eV off, or 0.43 without Cr on BN, which was 2.2 eV too low. Three more were stopped unfinished.", "properties": {"electron barrier": {"bar": "missed, with an error in a change of substrate of 0.63 eV, against a bar of 0.40 and 1.31 for predicting no change", "least_change_taken_as_resolved": "0.65 eV"}, "hole barrier": {"bar": "missed, with an error in a change of substrate of 0.80 eV, against a bar of 0.40 and 1.71 for predicting no change", "least_change_taken_as_resolved": "0.8 eV"}}, "failed": {"a barrier's change between two metals on one substrate": "an error of 0.44 eV, against a bar of 0.40 and 0.38 for predicting no change", "work of separation": "an error in a change of 1.04 J/m², against a bar of 0.45 and 0.54 for predicting no change"}}, "known_limit": "Against measurements of liquid metals on crystals with a gap, this method's works of separation did worse than predicting no change. They are those of ideal, clean faces, and can be many times the measured ones, above all on diamond, SiC and nitrides. Where a line on other endings gives only their values, their warnings weren't printed. Such an ending may have a field, charge in its bands, next to no gap or rearranged atoms, as about half of those in a test of junctions did.", "warnings": ["Nothing tests whether the two crystals would react, or whether this interface could be grown. Other faces, endings or oxygen contents can give very different values."], "caution": "Some of these results are doubtful; see the notes after them.", "substrate": {"formula": "PdS2", "space_group": "Pbca", "lattice_lengths_A": [5.48, 5.559, 7.543], "face": "(001)", "cells_in_the_ending": 1, "outer_planes_before_relaxing": "S₂, Pd₂ at 0.6 Å, S₂ at 1.2 Å", "hse06_gap_eV": 0.91, "spin_orbit_coupling_included": true, "bare_ionisation_energy_eV": 5.36, "bare_electron_affinity_eV": 4.45}, "film": {"formula": "LiTl", "space_group": "Pm-3m", "lattice_lengths_A": [3.43, 3.43, 3.43], "face": "(100)", "cells_in_the_ending": 1, "outer_planes_before_relaxing": "Li, Tl at 1.7 Å", "bare_work_function_eV": 2.69}, "fit": "5 cells of LiTl(100) on 2 of PdS₂(001), with [02-1] along [110], in 60.9 Å² and 112 atoms; the film is strained by +2.5% and +1.1% in the plane and −1.5% along its normal", "values": {"electron_barrier_eV": 0.23, "hole_barrier_eV": 0.68, "work_of_separation_J_per_m2": 1.03, "shortest_distance_across_A": 2.33, "interface_dipole_eV": -1.99}, "standard_errors": {"electron_barrier_eV": 0.2, "hole_barrier_eV": 0.2}, "definitions": {"electron_barrier_eV": "The substrate's conduction edge less the Fermi level.", "hole_barrier_eV": "The Fermi level less the substrate's valence edge.", "work_of_separation_J_per_m2": "The energy to part the interface into two relaxed slabs, with the film still strained.", "shortest_distance_across_A": "The shortest distance between an atom of the substrate and one of the film.", "interface_dipole_eV": "How far joining raises the film's levels against the substrate's, from where a common vacuum level puts them.", "standard_errors": "Rough allowances for tied endings, a field in a slab or charge in r²SCAN's bands. They aren't statistical, and leave out the method's own error."}, "search": ["the learned potential PET-MAD, with D3's dispersion, relaxed 32 placings of 2 pairs of endings, and has a work of separation of 1.22 J/m² for this one", "PdS₂ ends, before relaxing and in one cell of its face, in S₂, Pd₂ at 0.6 Å, S₂ at 1.2 Å", "LiTl ends, before relaxing and in one cell of its face, in Li, Tl at 1.7 Å"], "other_endings": ["in the same DFT with LiTl ending in Tl, Li at 1.7 Å, which ranks 0.44 J/m² behind: electron barrier 0.27 eV, hole barrier 0.64 eV, dipole −0.94 eV and work of separation 0.59 J/m²"], "bonding": "shortest distance across 2.33 Å (Li–S, the film's atom first); contacts within 1.17 times their covalent radii and 0.7 Å of both atoms' shortest: Li–S 13.1 per nm² at 2.33–2.70 Å, Li–Pd 9.8 per nm² at 2.69–2.97 Å", "structure": {"cell_A": [[5.48, 5.559, 0.0], [-5.48, 5.559, 0.0], [0.0, 0.0, 48.0]], "symbols": "S S Pd Pd S S S S Pd Pd S S S S Pd Pd S S S S Pd Pd S S S S Pd Pd S S S S Pd Pd S S S S Pd Pd S S S S Pd Pd S S S S Pd Pd S S S S Pd Pd S S S S Pd Pd S S S S Pd Pd S S Tl Li Tl Li Tl Li Tl Li Tl Li Tl Li Tl Li Tl Li Tl Li Tl Li Tl Li Tl Li Tl Li Tl Li Tl Li Tl Li Tl Li Tl Li Tl Li Tl Li", "substrate_atoms": 72, "positions_from_the_learned_potential_A": [[-0.57, 10.48, 7.25], [-2.17, 7.71, 7.25], [-2.73, 5.54, 7.9], [-0.01, 2.76, 7.9], [0.58, 0.6, 8.48], [2.16, 3.38, 8.48], [-2.16, 6.17, 10.99], [-0.58, 8.95, 10.99], [0.0, 0.0, 11.6], [-2.74, 8.34, 11.6], [2.17, 4.95, 12.22], [0.57, 2.17, 12.22], [-0.57, 10.51, 14.76], [-2.17, 7.73, 14.76], [-2.74, 5.56, 15.37], [0.0, 2.78, 15.37], [0.57, 0.61, 15.99], [2.17, 3.39, 15.99], [-2.17, 6.17, 18.53], [-0.57, 8.95, 18.53], [0.0, 0.0, 19.14], [-2.74, 8.34, 19.14], [2.17, 4.95, 19.76], [0.57, 2.17, 19.76], [-0.57, 10.51, 22.3], [-2.17, 7.73, 22.3], [-2.74, 5.56, 22.91], [0.0, 2.78, 22.91], [0.59, 0.62, 23.52], [2.16, 3.4, 23.54], [-2.11, 6.25, 26.04], [-0.54, 9.0, 26.09], [0.01, 0.08, 26.55], [2.76, 2.84, 26.62], [2.19, 5.0, 27.26], [0.58, 2.24, 27.14], [-0.57, 4.93, 7.25], [3.31, 7.71, 7.25], [2.75, 5.54, 7.9], [-0.01, 8.32, 7.9], [0.58, 6.16, 8.48], [-3.32, 3.38, 8.48], [3.32, 6.17, 10.99], [-0.58, 3.39, 10.99], [0.0, 5.56, 11.6], [2.74, 8.34, 11.6], [-3.31, 4.95, 12.22], [0.57, 7.73, 12.22], [-0.57, 4.95, 14.76], [3.31, 7.73, 14.76], [2.74, 5.56, 15.37], [-0.0, 8.34, 15.37], [0.57, 6.17, 15.99], [-3.31, 3.39, 15.99], [3.31, 6.17, 18.53], [-0.57, 3.39, 18.53], [0.0, 5.56, 19.14], [2.74, 8.34, 19.14], [-3.31, 4.95, 19.76], [0.57, 7.73, 19.76], [-0.57, 4.95, 22.3], [3.31, 7.73, 22.3], [2.74, 5.56, 22.92], [0.0, 8.34, 22.9], [0.58, 6.18, 23.54], [-3.32, 3.4, 23.54], [3.31, 6.26, 25.99], [-0.59, 3.51, 25.97], [0.02, 5.64, 26.72], [-2.72, 2.86, 26.65], [-3.35, 5.03, 27.24], [0.64, 7.8, 27.39], [-1.32, 4.56, 40.75], [-2.41, 6.79, 38.91], [-1.32, 4.57, 37.38], [-2.42, 6.8, 35.7], [-1.32, 4.57, 34.01], [-2.47, 6.76, 32.44], [-1.34, 4.65, 30.74], [-2.26, 6.65, 28.74], [1.97, 3.45, 40.75], [0.87, 5.68, 38.91], [1.96, 3.46, 37.38], [0.87, 5.69, 35.7], [1.97, 3.46, 34.01], [0.91, 5.67, 32.37], [2.06, 3.39, 30.68], [0.93, 5.74, 29.25], [3.07, 6.78, 40.75], [1.97, 9.02, 38.91], [3.06, 6.79, 37.38], [1.97, 9.02, 35.7], [3.06, 6.8, 34.01], [1.96, 9.03, 32.36], [3.14, 6.74, 30.75], [1.99, 8.93, 29.2], [-4.61, 5.67, 40.75], [-0.22, 2.34, 38.91], [-4.61, 5.68, 37.38], [-0.22, 2.35, 35.7], [-4.61, 5.69, 34.01], [-0.19, 2.38, 32.41], [-4.65, 5.69, 30.66], [-0.32, 2.48, 29.27], [-0.22, 7.89, 40.75], [4.16, 4.57, 38.91], [-0.23, 7.91, 37.38], [4.16, 4.57, 35.7], [-0.22, 7.91, 34.01], [4.15, 4.59, 32.44], [-0.34, 7.94, 30.78], [4.15, 4.54, 28.67]], "relaxed_positions_A": [[-0.57, 10.48, 7.25], [-2.17, 7.71, 7.25], [-2.73, 5.54, 7.9], [-0.01, 2.76, 7.9], [0.58, 0.6, 8.48], [2.16, 3.38, 8.48], [-2.16, 6.17, 10.99], [-0.58, 8.95, 10.99], [0.0, 0.0, 11.6], [-2.74, 8.34, 11.6], [2.17, 4.95, 12.22], [0.57, 2.17, 12.22], [-0.57, 10.51, 14.76], [-2.17, 7.73, 14.76], [-2.74, 5.56, 15.37], [0.0, 2.78, 15.37], [0.57, 0.61, 15.99], [2.17, 3.39, 15.99], [-2.17, 6.17, 18.53], [-0.57, 8.95, 18.53], [0.0, 0.0, 19.14], [-2.74, 8.34, 19.14], [2.17, 4.95, 19.76], [0.57, 2.17, 19.76], [-0.57, 10.51, 22.3], [-2.17, 7.73, 22.3], [-2.74, 5.56, 22.91], [-0.0, 2.78, 22.93], [0.58, 0.61, 23.54], [2.17, 3.39, 23.55], [-2.11, 6.28, 25.96], [-0.51, 8.98, 26.02], [0.01, 0.09, 26.41], [2.73, 2.86, 26.51], [2.25, 5.02, 27.28], [0.57, 2.24, 27.04], [-0.57, 4.93, 7.25], [3.31, 7.71, 7.25], [2.75, 5.54, 7.9], [-0.01, 8.32, 7.9], [0.58, 6.16, 8.48], [-3.32, 3.38, 8.48], [3.32, 6.17, 10.99], [-0.58, 3.39, 10.99], [0.0, 5.56, 11.6], [2.74, 8.34, 11.6], [-3.31, 4.95, 12.22], [0.57, 7.73, 12.22], [-0.57, 4.95, 14.76], [3.31, 7.73, 14.76], [2.74, 5.56, 15.37], [0.0, 8.34, 15.37], [0.57, 6.17, 15.99], [-3.31, 3.39, 15.99], [3.31, 6.17, 18.53], [-0.57, 3.39, 18.53], [0.0, 5.56, 19.14], [2.74, 8.34, 19.14], [-3.31, 4.95, 19.76], [0.57, 7.73, 19.76], [-0.57, 4.95, 22.3], [3.31, 7.73, 22.3], [2.74, 5.56, 22.93], [-0.0, 8.34, 22.91], [0.57, 6.17, 23.54], [-3.32, 3.39, 23.54], [3.26, 6.24, 25.93], [-0.61, 3.52, 25.93], [0.04, 5.63, 26.67], [-2.75, 2.84, 26.61], [-3.35, 5.05, 27.16], [0.57, 7.85, 27.51], [-1.34, 4.56, 40.84], [-2.43, 6.8, 39.0], [-1.34, 4.57, 37.46], [-2.43, 6.8, 35.79], [-1.34, 4.58, 34.1], [-2.48, 6.79, 32.59], [-1.38, 4.69, 30.79], [-2.05, 6.63, 28.53], [1.95, 3.45, 40.84], [0.86, 5.68, 39.0], [1.95, 3.46, 37.46], [0.86, 5.69, 35.79], [1.95, 3.47, 34.1], [0.89, 5.67, 32.5], [2.07, 3.35, 30.63], [0.91, 5.72, 29.22], [3.05, 6.78, 40.84], [1.95, 9.02, 39.0], [3.04, 6.8, 37.46], [1.95, 9.03, 35.79], [3.05, 6.8, 34.1], [1.94, 9.04, 32.49], [3.12, 6.71, 30.76], [2.03, 8.97, 29.19], [-4.62, 5.67, 40.84], [-0.24, 2.35, 39.0], [-4.63, 5.69, 37.46], [-0.24, 2.36, 35.79], [-4.62, 5.69, 34.1], [-0.23, 2.37, 32.51], [-4.64, 5.74, 30.62], [-0.45, 2.54, 29.12], [-0.24, 7.9, 40.84], [4.15, 4.57, 39.0], [-0.24, 7.91, 37.46], [4.14, 4.58, 35.79], [-0.24, 7.91, 34.1], [4.13, 4.58, 32.56], [-0.34, 7.92, 30.78], [4.35, 4.34, 28.48]], "largest_force_eV_per_A": 0.077}, "notes_on_the_results": {"warnings": ["The Fermi level has reached r²SCAN's own conduction band, whose carriers hold it back, so the barriers are less sure. The edges are read just behind the relaxed atoms."]}, "run_times": ["structure search with the learned potential PET-MAD and D3 (112 atoms): 164 s on 16 vCPUs (AMD EPYC).", "r²SCAN+rVV10 potentials and edges of a bulk crystal in our DFT code (12 atoms): 5 s on 16 vCPUs (AMD EPYC).", "HSE06 band edges of a bulk crystal in our DFT code (12 atoms): 8 s on 16 vCPUs (AMD EPYC).", "r²SCAN+rVV10 relaxation of a slab in our DFT code, 5 runs (40 to 112 atoms): 29 to 256 s each on 16 vCPUs (AMD EPYC, Intel Xeon).", "r²SCAN+rVV10 single point of a slab in our DFT code, 5 runs (40 to 112 atoms): 23 to 206 s each on 16 vCPUs (AMD EPYC, Intel Xeon)."]}